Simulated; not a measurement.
{"reaction": "Sn(OH)Cl3 + H2O → Sn(OH)2Cl2 + HCl", "what": "Protolysis in the gas: the OH of H2O takes the place of Cl on Sn, and that leaves with its H.", "about": "One reaction of two uncharged molecules in the gas. The first is a precursor for atomic layer or chemical vapour deposition, a fragment of one or the product of its earlier exchanges, and the other a co-reactant, etchant, by-product or radical that it may meet. Such reactions run where doses overlap, and are only analogues of those on a surface. The reaction was listed by rule, so the same pair may react faster in another way, and its molecules may never have been made. Each is taken as a monomer, though some, such as BH3 and many of Al's, dimerise. Formulas show which atoms are joined, and no multiple bonds.", "method": {"program": "PySCF 2.15.1, in Gaussian basis sets with density fitting. Elements beyond Kr have scalar-relativistic core potentials, and lighter ones no relativity.", "search": "The learned potential OrbMol-v2 searched each molecule's shapes, conformers and spins. It sought the path from random guesses with the bonds half made, and by drawing the free molecules together, and followed each saddle down on both sides. Isomers of one complex are taken to interconvert freely.", "structures": "The lowest few forms of each molecule and the lowest path's saddles were relaxed in ωB97X-D3(BJ), in def2-TZVP with def2-SVP on C and H. So were that path's intermediates, and the reactants' complex and the deepest one where the potential binds them by over 34 kJ/mol, in one whole spin. That functional also gave the harmonic vibrations (by finite differences), the dipoles, the Mayer bond orders and the Hirshfeld charges, whose free atoms are spherical, spin-restricted Hartree–Fock ones.", "energies": "Single points on those structures in def2-TZVPD, with no counterpoise correction. ωB97M-V is the main method, and each molecule has the spin that is lowest in it. Open shells are unrestricted, and so is a singlet saddle, pair's complex or molecule with a partly filled d shell, where ωB97X-D3(BJ) finds that lower. Those states were tested for stability only in that functional, from which the others start. The d⁰ molecules of Cr, Ru and Os were tested too, unless a doubt says otherwise, but are taken as open shells only where all four functionals prefer that by 8 kJ/mol or more, since exact exchange favours it. Other singlet molecules are restricted and untested. r²SCAN has no exact exchange, and usually puts barriers too low. Spin–orbit coupling is left out, but for the levels of free O, OH and halogen atoms, which are from separate first-order PBE0 runs in our DFT code.", "CCSD(T)": "On restricted Hartree–Fock orbitals with a frozen core, in def2-TZVPP, plus MP2's change on going to def2-QZVPP. It isn't extrapolated to a complete basis. Transition metals' outer s and p shells, and the d shells of Ga to Br and In to I, are correlated in these valence bases with no counterpoise correction, which overbinds their saddles and complexes (by up to 26 kJ/mol, or 39%, in a few tests in MP2).", "thermal_terms": "Ideal gases at 1 bar, of rigid rotors with unscaled harmonic vibrations, each in one conformer. The entropy of modes under about 100 cm⁻¹ is damped by Grimme's formula. All the methods share these terms.", "rates": "Transition-state theory from the free reactants over each saddle, with Eckart's tunnelling. That is in series with their meeting, as hard spheres 5 Å across, and with the products' parting, by detailed balance with such a meeting (or for a single product, with its falling apart at kT/h). They're forward rates, in the limit of high pressure, with any complex in a steady state. An error of 10 kJ/mol changes one eightfold at 300 °C. The shared entropies' error can be tenfold too, and isn't in the spread."}, "known_errors": ["Against measurements on small molecules, ωB97M-V missed three of our five marks. Its reaction enthalpies are off by 7 kJ/mol on average (8%) in 27 cases with no transition metal, which passed, and by 20 (24%) in 14 with one, which missed. Its 16 rates of abstraction are off threefold on average, which passed. Its 12 other rates are off twentyfold, and their changes between like cases by 106%, which missed. The worst are its only two of transition metals: Ti(NMe2)4 with NH3 is ten million times too slow, for no known reason, and Fe(CO)4 with H2, which changes spin, 20,000 times too fast. Its 20 activation energies are off by 7 kJ/mol (42%), which missed. In that order CCSD(T), which lacks that Ti case, is off by 6%, 16%, elevenfold, eightfold and 21%. Four more cases have no calculated rate. Nearly all the rates are of silanes and germanes, and none is of Mo, W, Ru, Rh or Ir, nor of an exchange between centres, a silylation, an addition to an oxo or a transfer of O.", "In 47 random cases with a rate, most of them small, a separate search from other random starts gave one over ten times higher in 1 (2%), by 300,000 times, and over ten times lower in 2.", "DFT refines only the potential's lowest saddle for a stage, unless that fails. "], "molecules": {"Sn(OH)Cl3": {"spin": "singlet", "reacting_bonds": ["Sn–Cl 2.28 Å, order 1.04"], "charges_e": ["Sn +0.63"], "dipole_D": 1.39, "symmetry_number": 1}, "H2O": {"spin": "singlet", "reacting_bonds": ["H–O 0.96 Å, order 1.00"], "dipole_D": 2.05, "symmetry_number": 2}, "Sn(OH)2Cl2": {"spin": "singlet", "reacting_bonds": ["Sn–O 1.93 Å, order 1.03"], "charges_e": ["Sn +0.70"], "dipole_D": 0.49, "symmetry_number": 2}, "HCl": {"spin": "singlet", "reacting_bonds": ["H–Cl 1.28 Å, order 0.99"], "dipole_D": 1.26, "symmetry_number": 1}}, "reaction_enthalpy_at_298_K_kJ_mol": {"ωB97M-V": 53.5, "PW6B95-D3(BJ)": 56.4, "PBE0-D3(BJ)": 57.7, "r²SCAN-D4": 52.0, "CCSD(T)": 51.1, "range": "6.6 kJ/mol, 12% of their mean size", "signs": "agree"}, "of_which_zero_point_kJ_mol": -6.3, "reaction_entropy_at_298_K_J_mol_K": -2.4, "ωB97M-V_reaction_free_energy_at_1_bar_kJ_mol": {"100 °C": 54.2, "200 °C": 54.0, "300 °C": 53.7, "400 °C": 53.1}, "paths": [{"whole_spin": "singlet", "tries": 240, "path": "The lowest found. A lower one may exist.", "stages": [{"saddle_between": "the reactants' complex and the products' complex, by descents in DFT", "imaginary_mode_cm-1": "615i", "enthalpy_over_the_free_reactants_at_298_K_kJ_mol": {"ωB97M-V": 46.6, "PW6B95-D3(BJ)": 50.3, "PBE0-D3(BJ)": 41.7, "r²SCAN-D4": 30.9, "CCSD(T)": 49.8, "range": "19.4 kJ/mol, 44% of their mean size", "signs": "agree"}, "of_which_zero_point_kJ_mol": -2.3, "entropy_at_298_K_J_mol_K": -160.1, "parting": ["Sn–Cl 2.91 Å, order 0.36", "H–O 1.28 Å, order 0.34"], "forming": ["Sn–O 2.03 Å, order 0.71", "H–Cl 1.49 Å, order 0.60"], "charge_on_the_first_reactants_atoms_e": -0.05, "structure_Å": "Sn 0.00 0.00 0.00; Cl 2.15 -0.69 -0.41; Cl -0.26 0.12 2.25; Cl -2.89 0.15 -0.25; O -0.14 1.58 -1.09; H -1.06 1.86 -1.14; O -0.96 -1.64 -0.69; H -0.61 -2.05 -1.50; H -2.09 -1.03 -0.68"}], "lowest_complexes_found": [{"what": "the reactants' complex", "enthalpy_over_the_free_reactants_at_298_K_kJ_mol": {"ωB97M-V": -44.1, "PW6B95-D3(BJ)": -39.0, "PBE0-D3(BJ)": -40.4, "r²SCAN-D4": -46.4, "range": "7.4 kJ/mol, 17% of their mean size", "signs": "agree"}, "entropy_at_298_K_J_mol_K": -148.3, "parting": ["Sn–Cl 2.31 Å, order 0.97", "H–O 0.97 Å, order 0.96"], "forming": ["Sn–O 2.38 Å, order 0.36", "H–Cl 2.76 Å, order 0.00"], "charge_on_the_first_reactants_atoms_e": -0.18}]}], "rates": {"°C": [100, 200, 300, 400], "log10_rate_constant_cm3_per_molecule_and_s": {"ωB97M-V": [-21.3, -19.7, -18.7, -17.9], "PW6B95-D3(BJ)": [-21.8, -20.1, -19.0, -18.2], "PBE0-D3(BJ)": [-20.6, -19.2, -18.2, -17.5], "r²SCAN-D4": [-19.1, -18.0, -17.2, -16.7], "CCSD(T)": [-21.7, -20.0, -18.9, -18.1], "range": [2.7, 2.1, 1.8, 1.5]}, "ωB97M-V_log10_chance_per_collision": [-12.0, -10.5, -9.5, -8.8], "ωB97M-V_limited_at_300_°C_by": "a saddle", "ωB97M-V_tunnelling_factor_at_the_highest_saddle": [1.0, 1.0, 1.0, 1.0]}, "run_times": ["search over shapes, conformers and spins, with the learned potential OrbMol-v2, 4 runs (2 to 7 atoms): 10 to 28 s each on 4 vCPUs (AMD EPYC, Intel Xeon).", "ωB97X-D3(BJ) relaxations and vibrations, and single points in four functionals, in PySCF, 2 runs (6 to 7 atoms): 174 to 316 s each on 8 vCPUs (AMD EPYC).", "ωB97X-D3(BJ) relaxations and vibrations, and single points in four functionals, in PySCF, 2 runs (2 to 3 atoms): 8 to 18 s each on 4 vCPUs (AMD EPYC).", "search for a reaction's path, with the learned potential OrbMol-v2, 2 runs (9 atoms): 198 to 287 s each on 16 vCPUs (AMD EPYC).", "ωB97X-D3(BJ) saddle search and vibrations, and single points in four functionals, in PySCF (9 atoms): 1,379 s on 8 vCPUs (AMD EPYC).", "ωB97X-D3(BJ) relaxation of a complex, its vibrations, and single points in four functionals, in PySCF (9 atoms): 532 s on 8 vCPUs (AMD EPYC).", "CCSD(T) in a triple-zeta basis, and MP2 in that and a quadruple-zeta one, in PySCF (9 atoms): 602 s on 16 vCPUs (AMD EPYC).", "CCSD(T) in a triple-zeta basis, and MP2 in that and a quadruple-zeta one, in PySCF, 2 runs (6 to 7 atoms): 262 to 415 s each on 8 vCPUs (AMD EPYC).", "CCSD(T) in a triple-zeta basis, and MP2 in that and a quadruple-zeta one, in PySCF, 2 runs (2 to 3 atoms): 4 to 5 s each on 4 vCPUs (AMD EPYC)."]}